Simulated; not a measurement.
{"step": "AlI3* → AlI2* + I*", "face": "Ni₂Al₃(10-11)", "method": "r²SCAN+rVV10 single points in two plane-wave PAW programs, our DFT code and VASP 6.6.1 (at 600 eV, mostly on its GW or hard potentials, with real-space projectors and from a rough start in RPBE), on a saddle and the minima on its two sides, as rev-vdW-DF2 made them from a learned potential's path. They share the slab of 90 atoms, the k-mesh and the smearing. Both values are without spin, so that they can be compared. rev-vdW-DF2 found no moment at the saddle, though r²SCAN may have a lower, magnetic state. The minima needn't be the lowest states of the reactants and products, and a star marks what is adsorbed. This tests the programs, and says nothing of the functional's own error.", "bonded": {"before": "Al to 1 Al; I to 1 Al (×2)", "top": "Al to 2 Al; I to 1 Al (×2)", "after": "Al to 2 Al; I to 2 Al; I to 1 Al"}, "top_above_the_minimum_before_it_eV": {"our DFT code": 0.326, "VASP": 0.323, "difference": "0.003 eV, 0.9% of their mean size"}, "top_above_the_minimum_after_it_eV": {"our DFT code": 0.189, "VASP": 0.191, "difference": "0.002 eV, 1.1% of their mean size"}, "run_times": ["r²SCAN+rVV10 single point on a slab in our DFT code, with a search for lower electronic states, 3 runs (94 atoms): 126 to 345 s each on 16 vCPUs (AMD EPYC, Intel Xeon)."]}